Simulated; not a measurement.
{"reaction": "Ti(N(CH3)2)2Cl2 + HCOOH → Ti(N(CH3)2)(HCOO)Cl2 + HN(CH3)2", "what": "Protolysis in the gas: the HCOO of HCOOH takes the place of N(CH3)2 on Ti, and that leaves with its H.", "abbreviations": {"HCOO": "formate"}, "about": "One reaction of two uncharged molecules in the gas. The first is a precursor for atomic layer or chemical vapour deposition, a fragment of one or the product of its earlier exchanges, and the other a co-reactant, etchant, by-product or radical that it may meet. Such reactions run where doses overlap, and are only analogues of those on a surface. The reaction was listed by rule, so the same pair may react faster in another way, and its molecules may never have been made. Each is taken as a monomer, though some, such as BH3 and many of Al's, dimerise. Formulas show which atoms are joined, and no multiple bonds.", "method": {"program": "PySCF 2.15.1, in Gaussian basis sets with density fitting. Elements beyond Kr have scalar-relativistic core potentials, and lighter ones no relativity.", "search": "The learned potential OrbMol-v2 searched each molecule's shapes, conformers and spins. It sought the path from random guesses with the bonds half made, and by drawing the free molecules together, and followed each saddle down on both sides. Isomers of one complex are taken to interconvert freely.", "structures": "The lowest few forms of each molecule and the lowest path's saddles were relaxed in ωB97X-D3(BJ), in def2-TZVP with def2-SVP on C and H. So were that path's intermediates, and the reactants' complex and the deepest one where the potential binds them by over 34 kJ/mol, in one whole spin. That functional also gave the harmonic vibrations (by finite differences), the dipoles, the Mayer bond orders and the Hirshfeld charges, whose free atoms are spherical, spin-restricted Hartree–Fock ones.", "energies": "Single points on those structures in def2-TZVPD, with no counterpoise correction. ωB97M-V is the main method, and each molecule has the spin that is lowest in it. Open shells are unrestricted, and so is a singlet saddle, pair's complex or molecule with a partly filled d shell, where ωB97X-D3(BJ) finds that lower. Those states were tested for stability only in that functional, from which the others start. The d⁰ molecules of Cr, Ru and Os were tested too, unless a doubt says otherwise, but are taken as open shells only where all four functionals prefer that by 8 kJ/mol or more, since exact exchange favours it. Other singlet molecules are restricted and untested. r²SCAN has no exact exchange, and usually puts barriers too low. Spin–orbit coupling is left out, but for the levels of free O, OH and halogen atoms, which are from separate first-order PBE0 runs in our DFT code.", "CCSD(T)": "On restricted Hartree–Fock orbitals with a frozen core, in def2-TZVPP, plus MP2's change on going to def2-QZVPP. It isn't extrapolated to a complete basis. Transition metals' outer s and p shells, and the d shells of Ga to Br and In to I, are correlated in these valence bases with no counterpoise correction, which overbinds their saddles and complexes (by up to 26 kJ/mol, or 39%, in a few tests in MP2).", "thermal_terms": "Ideal gases at 1 bar, of rigid rotors with unscaled harmonic vibrations, each in one conformer. The entropy of modes under about 100 cm⁻¹ is damped by Grimme's formula. All the methods share these terms.", "rates": "Transition-state theory from the free reactants over each saddle, with Eckart's tunnelling. That is in series with their meeting, as hard spheres 5 Å across, and with the products' parting, by detailed balance with such a meeting (or for a single product, with its falling apart at kT/h). They're forward rates, in the limit of high pressure, with any complex in a steady state. An error of 10 kJ/mol changes one eightfold at 300 °C. The shared entropies' error can be tenfold too, and isn't in the spread."}, "known_errors": ["Against measurements on small molecules, ωB97M-V missed three of our five marks. Its reaction enthalpies are off by 7 kJ/mol on average (8%) in 27 cases with no transition metal, which passed, and by 20 (24%) in 14 with one, which missed. Its 16 rates of abstraction are off threefold on average, which passed. Its 12 other rates are off twentyfold, and their changes between like cases by 106%, which missed. The worst are its only two of transition metals: Ti(NMe2)4 with NH3 is ten million times too slow, for no known reason, and Fe(CO)4 with H2, which changes spin, 20,000 times too fast. Its 20 activation energies are off by 7 kJ/mol (42%), which missed. In that order CCSD(T), which lacks that Ti case, is off by 6%, 16%, elevenfold, eightfold and 21%. Four more cases have no calculated rate. Nearly all the rates are of silanes and germanes, and none is of Mo, W, Ru, Rh or Ir, nor of an exchange between centres, a silylation, an addition to an oxo or a transfer of O.", "In 47 random cases with a rate, most of them small, a separate search from other random starts gave one over ten times higher in 1 (2%), by 300,000 times, and over ten times lower in 2.", "DFT refines only the potential's lowest saddle for a stage, unless that fails. "], "molecules": {"Ti(N(CH3)2)2Cl2": {"spin": "singlet", "reacting_bonds": ["Ti–N 1.84 Å, order 1.15"], "dipole_D": 4.69, "symmetry_number": 1}, "HCOOH": {"spin": "singlet", "reacting_bonds": ["H–O 0.97 Å, order 0.95"], "dipole_D": 1.52, "symmetry_number": 1}, "Ti(N(CH3)2)(HCOO)Cl2": {"spin": "singlet", "reacting_bonds": ["Ti–O 2.10 Å, order 0.56; summed over that group's 2 donor atoms, 1.11"], "dipole_D": 4.85, "symmetry_number": 1}, "HN(CH3)2": {"spin": "singlet", "reacting_bonds": ["H–N 1.01 Å, order 0.98"], "dipole_D": 1.07, "symmetry_number": 1}}, "reaction_enthalpy_at_298_K_kJ_mol": {"ωB97M-V": -38.9, "PW6B95-D3(BJ)": -38.2, "PBE0-D3(BJ)": -32.7, "r²SCAN-D4": -41.3, "CCSD(T)": -36.4, "range": "8.6 kJ/mol, 23% of their mean size", "signs": "agree"}, "of_which_zero_point_kJ_mol": 2.2, "reaction_entropy_at_298_K_J_mol_K": -9.3, "ωB97M-V_reaction_free_energy_at_1_bar_kJ_mol": {"100 °C": -35.6, "200 °C": -34.9, "300 °C": -34.3, "400 °C": -33.7}, "paths": [{"whole_spin": "singlet", "tries": 80, "path": "The lowest found. A lower one may exist.", "stages": [{"no_barrier": "On the potential the free reactants can fall together into the products' complex with no barrier. ωB97X-D3(BJ) single points at 28 places on that approach, from +3 to -124 kJ/mol over those molecules in their lowest spins, show none over 4 kJ/mol, though one between two of them wouldn't show, and that functional and basis tend to bind more than ωB97M-V does."}], "lowest_complexes_found": [{"what": "the products' complex", "enthalpy_over_the_free_reactants_at_298_K_kJ_mol": {"ωB97M-V": -125.1, "PW6B95-D3(BJ)": -121.8, "PBE0-D3(BJ)": -111.9, "r²SCAN-D4": -122.7, "range": "13.2 kJ/mol, 11% of their mean size", "signs": "agree"}, "entropy_at_298_K_J_mol_K": -194.7, "parting": ["Ti–N 2.36 Å, order 0.33", "H–O 2.60 Å, order 0.00"], "forming": ["Ti–O 2.12 Å, order 0.55; summed over that group's 2 donor atoms, 1.09", "H–N 1.02 Å, order 0.94"], "charge_on_the_first_reactants_atoms_e": 0.08}, {"what": "the reactants' complex", "enthalpy_over_the_free_reactants_at_298_K_kJ_mol": {"ωB97M-V": -40.7, "PW6B95-D3(BJ)": -39.1, "PBE0-D3(BJ)": -39.2, "r²SCAN-D4": -42.8, "range": "3.7 kJ/mol, 9% of their mean size", "signs": "agree"}, "entropy_at_298_K_J_mol_K": -171.3, "parting": ["Ti–N 1.84 Å, order 1.19", "H–O 0.99 Å, order 0.88"], "forming": ["Ti–O 2.40 Å, order 0.22", "H–N 4.32 Å, order 0.00"], "other_bonds_between_the_two": ["Cl–H 2.10 Å, order 0.15"], "charge_on_the_first_reactants_atoms_e": -0.09}]}], "rates": {"no_saddle": "The methods enter only by the reaction's free energy, so their agreement says nothing of the rate's error.", "°C": [100, 200, 300, 400], "log10_rate_constant_cm3_per_molecule_and_s": {"hard spheres": [-9.4, -9.4, -9.4, -9.3]}, "ωB97M-V_log10_chance_per_collision": [0.0, 0.0, 0.0, 0.0], "ωB97M-V_limited_at_300_°C_by": "the reactants' meeting, so this is only a ceiling, and the need to line up can make the real rate far lower"}, "run_times": ["search over shapes, conformers and spins, with the learned potential OrbMol-v2, 4 runs (5 to 21 atoms): 21 to 94 s each on 4 vCPUs (AMD EPYC).", "ωB97X-D3(BJ) relaxations and vibrations, and single points in four functionals, in PySCF, 2 runs (16 to 21 atoms): 1,433 to 2,539 s each on 8 vCPUs (AMD EPYC).", "ωB97X-D3(BJ) relaxations and vibrations, and single points in four functionals, in PySCF, 2 runs (5 to 10 atoms): 63 to 95 s each on 4 vCPUs (AMD EPYC).", "search for a reaction's path, with the learned potential OrbMol-v2 (26 atoms): 1,127 s on 16 vCPUs (AMD EPYC).", "ωB97X-D3(BJ) single points along a path, in PySCF (26 atoms): 1,024 s on 16 vCPUs (AMD EPYC).", "ωB97X-D3(BJ) relaxation of a complex, its vibrations, and single points in four functionals, in PySCF, 2 runs (26 atoms): 3,745 to 4,747 s each on 16 vCPUs (AMD EPYC).", "CCSD(T) in a triple-zeta basis, and MP2 in that and a quadruple-zeta one, in PySCF, 2 runs (16 to 21 atoms): 6,176 to 10,412 s each on 32 vCPUs (AMD EPYC).", "CCSD(T) in a triple-zeta basis, and MP2 in that and a quadruple-zeta one, in PySCF, 2 runs (5 to 10 atoms): 26 to 91 s each on 4 vCPUs (AMD EPYC)."]}